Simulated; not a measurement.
{"material": "Pbam Bi₂Al₄O₉(100) on P4/nmm LaOF(100)", "family": "junctions of semiconductors and insulators", "design": {"substrate": "LaOF", "film": "Bi2Al4O9", "fit": 1}, "method": "One abrupt interface between two stoichiometric slabs in vacuum, at 0 K, with the film strained to the substrate. Indices are on the axes of each space group's standard setting. Each crystal was relaxed beforehand in r²SCAN+rVV10 in VASP. The learned potential PET-MAD ranked its faces and endings, and with D3 chose the arrangement, and but for magnetic metals and some other magnets set the film's thinning and inner displacements and each slab's far face, which DFT holds as they are. r²SCAN+rVV10 in our DFT code (PAW, 480 eV, dipole correction) relaxed up to 6 Å on each side of the interface, and the same atoms of each slab alone, for up to three pairs of endings. The values are those of the pair with the highest work of separation less the cost of its two cuts, which is the potential's less what the bare slabs gain in DFT. Band edges are those of the unstrained bulk crystals in HSE06, plus any spin–orbit shift from r²SCAN in VASP, lined up by the atoms' potentials in each slab's middle, and followed to the interface along any field there.", "check_against_measurements": {"summary": "The valence offsets were compared with published measurements on 103 pairs, whatever face was measured, and the conduction offsets on 40, many of them derived from measured gaps. They were 0.91 and 0.93 eV off (root mean square). Half of the valence offsets were within 0.38 eV, but 19 missed by over 1 eV, and the worst by 3.9 eV. Sorted afterwards, those with a face that is said to be made neutral by a partly filled plane, or with a warning of a field, did no better than predicting no change, and those with a gap of over 6 eV were about 1.2 eV off. The work and the dipole are unchecked. About a fifth of the library was added after this comparison: most of its magnets, ordered alloys and semimetals, every crystal of over 24 atoms, and those with Pr, Nd or a noble gas.", "properties": {"valence offset": {"bar": "missed, with a mean error in a change of 0.92 eV, against a bar of 0.35 and 1.76 for predicting no change", "least_change_taken_as_resolved": "0.95 eV"}, "conduction offset": {"bar": "missed, with a mean error in a change of 0.70 eV, against a bar of 0.35 and 1.42 for predicting no change", "least_change_taken_as_resolved": "0.95 eV"}}}, "warnings": ["Only those faces of Bi₂Al₄O₉ that have small cells were tried, so it may have one of lower energy.", "Nothing tests how far the two crystals would react in time, or whether this interface could be grown. Other faces, endings or oxygen contents can give very different values."], "substrate": {"formula": "LaOF", "space_group": "P4/nmm", "lattice_lengths_A": [4.059, 4.059, 5.797], "face": "(100)", "cells_in_the_ending": 1, "outer_planes_before_relaxing": "LaOF, LaOF at 2.0 Å", "on_the_relaxed_bare_face": "each element's outermost atom lies at a depth of 0.0 Å for O, 0.1 Å for F and 0.1 Å for La", "hse06_gap_eV": 6.39, "r2scan_rvv10_gap_without_spin_orbit_coupling_eV": 5.02, "spin_orbit_coupling_included": true, "bare_ionisation_energy_eV": 5.82, "bare_electron_affinity_eV": -0.57}, "film": {"formula": "Bi2Al4O9", "space_group": "Pbam", "lattice_lengths_A": [7.695, 8.102, 5.677], "face": "(100)", "cells_in_the_ending": 1, "outer_planes_before_relaxing": "Bi, AlO₄ at 1.5 Å, Al₂O at 2.6 Å", "on_the_relaxed_bare_face": "each element's outermost atom lies at a depth of 0.0 Å for Bi, 1.2 Å for O and 2.1 Å for Al", "note": "The lattice lengths are the unstrained crystal's, and the bare levels the strained film's.", "hse06_gap_eV": 3.86, "r2scan_rvv10_gap_without_spin_orbit_coupling_eV": 3.17, "spin_orbit_coupling_included": true, "bare_ionisation_energy_eV": 5.61, "bare_electron_affinity_eV": 1.75}, "fit": "1 cell of Bi₂Al₄O₉(100) on 2 of LaOF(100), with [001] along [001], in 47.1 Å² and 129 atoms; the film is strained by +2.1% and +0.2% in the plane and −0.7% along its normal", "values": {"valence_offset_eV": 0.26, "conduction_offset_eV": -2.27, "work_of_separation_J_per_m2": 0.94, "shortest_distance_across_A": 2.18, "interface_dipole_eV": 0.05, "alignment": "straddling (type I), with the lower conduction edge in Bi₂Al₄O₉ and the higher valence edge in Bi₂Al₄O₉"}, "standard_errors": {}, "definitions": {"valence_offset_eV": "The film's valence edge less the substrate's.", "conduction_offset_eV": "The film's conduction edge less the substrate's.", "work_of_separation_J_per_m2": "The energy to part the interface into two relaxed slabs, with the film still strained.", "shortest_distance_across_A": "The shortest distance between an atom of the substrate and one of the film.", "interface_dipole_eV": "How far joining raises the film's levels against the substrate's, from where a common vacuum level puts them."}, "search": ["the learned potential PET-MAD, with D3's dispersion, relaxed 32 placings, and has a work of separation of 1.00 J/m² for this one", "LaOF ends, before relaxing and in one cell of its face, in LaOF, LaOF at 2.0 Å", "Bi₂Al₄O₉ ends, before relaxing and in one cell of its face, in Bi, AlO₄ at 1.5 Å, Al₂O at 2.6 Å"], "other_endings": [], "bonding": "shortest distance across 2.18 Å (Bi–O, the film's atom first); contacts within 1.17 times their covalent radii and 0.7 Å of both atoms' shortest: Bi–O 2.1 per nm² at 2.18 Å, O–La 2.1 per nm² at 2.44 Å, Al–La 2.1 per nm² at 3.70 Å", "structure": {"cell_A": [[0.0, 5.797, 0.0], [-8.117, 0.0, 0.0], [0.0, 0.0, 51.2]], "symbols": "La O F La O F La O F La O F La O F La O F La O F La O F La O F La O F La O F La O F La O F La O F La O F La O F La O F La O F Bi Al O O O O Al Al O O O O O Al Bi Bi Al O O O O Al Al O O O O O Al Bi Bi Al O O O O Al Al O O O O O Al Bi Bi Al O O O O Al Al O O O O O Al Bi Bi Al O O O O Al Al O O O O O Al Bi", "substrate_atoms": 54, "positions_from_the_learned_potential_A": [[-2.03, 1.3, 6.83], [-4.05, 0.12, 6.74], [-4.05, 2.89, 6.81], [-4.06, 4.57, 8.67], [-2.03, 0.05, 8.74], [-2.03, 2.91, 8.76], [-2.03, 1.25, 10.83], [-4.06, 5.79, 10.79], [-4.06, 2.9, 10.79], [-4.06, 4.54, 12.83], [-2.03, 0.0, 12.83], [-2.03, 2.9, 12.83], [-2.03, 1.25, 14.86], [-4.06, 0.0, 14.86], [-4.06, 2.9, 14.86], [-4.06, 4.54, 16.89], [-2.03, 0.0, 16.89], [-2.03, 2.9, 16.89], [-2.05, 1.25, 18.91], [-4.08, 5.77, 18.95], [-3.99, 2.87, 18.89], [-4.11, 4.52, 21.05], [-2.04, 0.02, 20.94], [-2.04, 2.9, 21.0], [-2.17, 1.23, 22.86], [-3.96, 5.73, 23.07], [-4.24, 2.66, 22.8], [-6.09, 1.3, 6.83], [-8.11, 0.12, 6.74], [-8.11, 2.89, 6.81], [-0.0, 4.57, 8.67], [-6.09, 0.05, 8.74], [-6.09, 2.91, 8.76], [-6.09, 1.25, 10.83], [-0.0, 5.79, 10.79], [-8.12, 2.9, 10.79], [0.0, 4.54, 12.83], [-6.09, 0.0, 12.83], [-6.09, 2.9, 12.83], [-6.09, 1.25, 14.86], [0.0, 0.0, 14.86], [0.0, 2.9, 14.86], [0.0, 4.54, 16.89], [-6.09, 0.0, 16.89], [-6.09, 2.9, 16.89], [-6.06, 1.26, 18.96], [-8.1, 0.0, 18.92], [-0.06, 2.89, 18.88], [-8.05, 4.55, 20.88], [-6.1, 0.07, 21.09], [-6.07, 3.07, 20.63], [-6.08, 1.01, 23.39], [-0.09, 5.68, 23.02], [-7.85, 2.61, 22.63], [-6.69, 3.93, 44.46], [-5.53, 1.04, 42.37], [-0.26, 3.94, 43.29], [-0.34, 1.04, 43.06], [-6.05, 5.35, 43.12], [-6.04, 2.53, 43.12], [-8.06, 2.47, 42.13], [-8.06, 5.41, 42.13], [-3.93, 1.03, 41.81], [-1.39, 2.45, 40.99], [-1.38, 5.42, 40.99], [-6.83, 1.04, 41.06], [-7.33, 3.94, 41.04], [-2.47, 1.04, 40.88], [-5.12, 3.94, 40.72], [-1.05, 3.94, 39.48], [-6.46, 1.04, 39.3], [-3.21, 3.94, 39.28], [-3.04, 1.04, 39.21], [-5.44, 2.5, 39.14], [-5.43, 5.38, 39.14], [-3.73, 5.45, 38.18], [-3.74, 2.42, 38.19], [-7.8, 1.04, 38.19], [-2.06, 5.39, 37.22], [-2.07, 2.48, 37.22], [-4.45, 1.04, 37.14], [-4.29, 3.94, 37.09], [-1.01, 1.04, 37.06], [-6.44, 3.93, 36.91], [-2.38, 3.93, 35.64], [-5.06, 1.04, 35.49], [-0.23, 3.95, 35.46], [-0.39, 1.04, 35.41], [-6.12, 5.39, 35.33], [-6.13, 2.48, 35.33], [-7.8, 2.42, 34.36], [-7.79, 5.45, 34.37], [-3.74, 1.04, 34.36], [-1.36, 2.49, 33.4], [-1.34, 5.4, 33.4], [-7.09, 1.04, 33.32], [-7.25, 3.93, 33.27], [-2.41, 1.05, 33.24], [-5.09, 3.95, 33.09], [-1.03, 3.95, 31.82], [-6.47, 1.05, 31.67], [-3.19, 3.93, 31.64], [-3.03, 1.03, 31.59], [-5.42, 2.49, 31.51], [-5.41, 5.4, 31.51], [-3.73, 5.45, 30.54], [-3.74, 2.42, 30.55], [-7.8, 1.04, 30.54], [-2.06, 5.39, 29.57], [-2.05, 2.48, 29.56], [-4.46, 1.04, 29.52], [-4.27, 3.94, 29.43], [-1.0, 1.04, 29.45], [-6.44, 3.94, 29.21], [-2.38, 3.93, 28.0], [-5.06, 1.06, 27.87], [-0.16, 3.95, 27.69], [-0.57, 1.03, 27.71], [-6.12, 5.43, 27.7], [-6.14, 2.47, 27.69], [-7.63, 2.51, 26.54], [-7.61, 5.41, 26.59], [-3.61, 1.1, 26.9], [-1.31, 2.44, 25.71], [-1.37, 5.43, 25.76], [-7.02, 1.05, 25.61], [-7.29, 3.97, 25.36], [-1.97, 1.07, 26.52], [-0.97, 4.07, 24.23]], "relaxed_positions_A": [[-2.03, 1.3, 6.83], [-4.05, 0.12, 6.74], [-4.05, 2.89, 6.81], [-4.06, 4.57, 8.67], [-2.03, 0.05, 8.74], [-2.03, 2.91, 8.76], [-2.03, 1.25, 10.83], [-4.06, 5.79, 10.79], [-4.06, 2.9, 10.79], [-4.06, 4.54, 12.83], [-2.03, 0.0, 12.83], [-2.03, 2.9, 12.83], [-2.03, 1.25, 14.86], [-4.06, 0.0, 14.86], [-4.06, 2.9, 14.86], [-4.06, 4.54, 16.89], [-2.03, 0.0, 16.89], [-2.03, 2.9, 16.89], [-2.05, 1.26, 18.9], [-4.08, 5.78, 18.95], [-3.99, 2.88, 18.89], [-4.11, 4.52, 21.03], [-2.04, 0.02, 20.94], [-2.04, 2.91, 21.0], [-2.17, 1.24, 22.83], [-3.96, 5.74, 23.08], [-4.23, 2.67, 22.8], [-6.09, 1.3, 6.83], [-8.11, 0.12, 6.74], [-8.11, 2.89, 6.81], [-0.0, 4.57, 8.67], [-6.09, 0.05, 8.74], [-6.09, 2.91, 8.76], [-6.09, 1.25, 10.83], [-0.0, 5.79, 10.79], [-8.12, 2.9, 10.79], [0.0, 4.54, 12.83], [-6.09, 0.0, 12.83], [-6.09, 2.9, 12.83], [-6.09, 1.25, 14.86], [0.0, 0.0, 14.86], [0.0, 2.9, 14.86], [0.0, 4.54, 16.89], [-6.09, 0.0, 16.89], [-6.09, 2.9, 16.89], [-6.06, 1.27, 18.95], [-8.1, 0.01, 18.92], [-0.06, 2.9, 18.88], [-8.05, 4.54, 20.87], [-6.1, 0.07, 21.1], [-6.07, 3.07, 20.64], [-6.07, 1.01, 23.36], [-0.1, 5.67, 23.03], [-7.86, 2.63, 22.65], [-6.7, 3.93, 44.46], [-5.54, 1.04, 42.38], [-0.27, 3.94, 43.29], [-0.34, 1.04, 43.06], [-6.06, 5.35, 43.13], [-6.05, 2.53, 43.13], [-8.07, 2.47, 42.13], [-8.07, 5.41, 42.13], [-3.94, 1.03, 41.82], [-1.39, 2.45, 41.0], [-1.39, 5.42, 40.99], [-6.84, 1.04, 41.07], [-7.34, 3.94, 41.05], [-2.48, 1.04, 40.88], [-5.12, 3.94, 40.72], [-1.05, 3.94, 39.49], [-6.47, 1.04, 39.31], [-3.22, 3.94, 39.29], [-3.04, 1.04, 39.21], [-5.44, 2.5, 39.15], [-5.44, 5.38, 39.15], [-3.74, 5.45, 38.19], [-3.75, 2.42, 38.2], [-7.8, 1.04, 38.19], [-2.07, 5.39, 37.23], [-2.08, 2.48, 37.23], [-4.45, 1.04, 37.15], [-4.29, 3.94, 37.1], [-1.01, 1.04, 37.06], [-6.45, 3.93, 36.92], [-2.39, 3.93, 35.65], [-5.07, 1.04, 35.5], [-0.24, 3.95, 35.47], [-0.4, 1.04, 35.42], [-6.12, 5.39, 35.34], [-6.13, 2.48, 35.34], [-7.8, 2.42, 34.37], [-7.8, 5.45, 34.38], [-3.74, 1.04, 34.37], [-1.36, 2.49, 33.4], [-1.35, 5.4, 33.4], [-7.09, 1.04, 33.32], [-7.25, 3.93, 33.28], [-2.42, 1.05, 33.24], [-5.1, 3.95, 33.09], [-1.04, 3.95, 31.83], [-6.48, 1.05, 31.68], [-3.19, 3.93, 31.64], [-3.03, 1.03, 31.6], [-5.42, 2.49, 31.51], [-5.41, 5.4, 31.52], [-3.74, 5.45, 30.55], [-3.75, 2.42, 30.55], [-7.8, 1.04, 30.55], [-2.06, 5.39, 29.58], [-2.06, 2.48, 29.57], [-4.46, 1.04, 29.53], [-4.27, 3.94, 29.43], [-1.01, 1.04, 29.45], [-6.45, 3.94, 29.2], [-2.37, 3.94, 28.0], [-5.07, 1.06, 27.87], [-0.16, 3.95, 27.7], [-0.57, 1.02, 27.71], [-6.13, 5.43, 27.7], [-6.15, 2.47, 27.69], [-7.63, 2.51, 26.53], [-7.62, 5.42, 26.58], [-3.61, 1.09, 26.92], [-1.32, 2.45, 25.74], [-1.37, 5.43, 25.77], [-7.03, 1.05, 25.61], [-7.3, 3.98, 25.36], [-1.97, 1.07, 26.52], [-0.98, 4.08, 24.22]], "largest_force_eV_per_A": 0.057}, "run_times": ["structure search with the learned potential PET-MAD and D3 (129 atoms): 365 s on 16 vCPUs (Intel Xeon).", "r²SCAN+rVV10 potentials and edges of a bulk crystal in our DFT code, 2 runs (6 to 30 atoms): 4 to 7 s each on 16 vCPUs (AMD EPYC).", "HSE06 band edges of a bulk crystal in our DFT code (6 atoms): 8 s on 16 vCPUs (AMD EPYC).", "HSE06 band edges of a bulk crystal in our DFT code (30 atoms): 16 s on 60 vCPUs (AMD EPYC).", "r²SCAN+rVV10 relaxation of a slab in our DFT code, 3 runs (54 to 129 atoms): 114 to 476 s each on 16 vCPUs (Intel Xeon).", "r²SCAN+rVV10 single point of a slab in our DFT code, 3 runs (54 to 129 atoms): 38 to 486 s each on 16 vCPUs (Intel Xeon)."]}